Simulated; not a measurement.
{"series": "The cleavage of fcc Ir on (1 1 1), with guests between sites, 1 in 4 cells", "what_changes": "the guest", "about": "These values are gathered from the members' own records, and the series may have further members that aren't given here. A pair of members is compared in the methods that have both. The methods disagree on it if two put it in opposite orders, each by more than any stated margin, and it's otherwise too close to tell if one is within that margin. Signs are counted likewise. A percentage is null where the mean size is within the margin. Agreement between methods doesn't show that they're right.", "quantities": [{"quantity": "the change in the relaxed work of separation, in eV for each guest", "methods_and_checks": [{"for": ["H"], "about": "The work of separation is the energy to part the crystal at a cut, per unit area, and so is the sum of the two new faces' energies. The rigid one moves the two sides apart with no atom relaxed, and the traction is its slope with the opening. The relaxed work's change for each guest is the guest's energy on the new face less that in the crystal, which is the segregation energy in Rice and Wang's theory of embrittlement. A negative one weakens the crystal. The number of guests is fixed, as in a fast fracture, and every cell is neutral. r²SCAN relaxed a member in VASP 6.6.1 (a patched build), and any other functional is a single point on its structures, strained to its own lattice but for HSE06 and r²SCAN+rVV10. On the cases calculated so far, the main method passed its check against published measurements, most of them taken from abstracts or at second hand: against hydrogen's measured heats of adsorption on metals, less those of solution, the sign was right in 16 of 16. The size was off by 27% (0.19 eV) at the median of 16, and typically 1.3 times the measured one, and the order was right in 96% of the pairs whose measurements differ by over 30%."}, {"for": ["He", "B", "C", "N", "O", "F"], "about": "The work of separation is the energy to part the crystal at a cut, per unit area, and so is the sum of the two new faces' energies. The rigid one moves the two sides apart with no atom relaxed, and the traction is its slope with the opening. The relaxed work's change for each guest is the guest's energy on the new face less that in the crystal, which is the segregation energy in Rice and Wang's theory of embrittlement. A negative one weakens the crystal. The number of guests is fixed, as in a fast fracture, and every cell is neutral. r²SCAN relaxed a member in VASP 6.6.1 (a patched build), and any other functional is a single point on its structures, strained to its own lattice but for HSE06 and r²SCAN+rVV10. Values of this sort haven't been checked against measurements."}], "members": [{"member": "H", "r2SCAN": -1.65, "PBEsol": -1.45, "RPBE": -1.5, "r2SCAN+rVV10": -1.65}, {"member": "He", "note": "The guest has left the face and is nearly free. The forces there are under the relaxation's tolerance, so its height means little.", "r2SCAN": -6.55, "PBEsol": -6.42, "RPBE": -6.51, "r2SCAN+rVV10": -6.61}, {"member": "B", "r2SCAN": -1.31, "PBEsol": -1.2, "RPBE": -1.04, "r2SCAN+rVV10": -1.36}, {"member": "C", "r2SCAN": -2.22, "PBEsol": -1.99, "RPBE": -1.99, "r2SCAN+rVV10": -2.22}, {"member": "N", "r2SCAN": -2.98, "PBEsol": -3.09, "RPBE": -2.95, "r2SCAN+rVV10": -3.02}, {"member": "O", "r2SCAN": -4.09, "PBEsol": -4.35, "RPBE": -4.14, "r2SCAN+rVV10": -4.14}, {"member": "F", "note": "From either of two starts, a single point for PBEsol's value kept under half the moments of the state that it repeats, so it may be another magnetic state's. From either of two starts, a single point for RPBE's value kept under half the moments of the state that it repeats, so it may be another magnetic state's. r²SCAN gave the host's atoms at the faces moments of up to 0.63 μB, though the crystal isn't a magnet. It tends to overstate metals' magnetism.", "r2SCAN": -6.81, "PBEsol": -7.06, "RPBE": -6.78, "r2SCAN+rVV10": -6.96}], "agreement": {"margin": 0.03, "all methods": {"on_each_member's_sign": {"agree": 7, "disagree": 0}, "on_each_pair's_order": {"agree": 21, "disagree": 0}}, "PBEsol against r2SCAN": {"on_each_member's_sign": {"agree": 7, "disagree": 0}, "on_each_pair's_order": {"agree": 21, "disagree": 0}, "mean_difference": 0.00714, "mean_absolute_difference_as_percent_of_the_mean_size": 5.0, "mean_absolute_difference_in_changes_between_members_as_percent_of_their_mean_size": 9.3}, "RPBE against r2SCAN": {"on_each_member's_sign": {"agree": 7, "disagree": 0}, "on_each_pair's_order": {"agree": 21, "disagree": 0}, "mean_difference": 0.1, "mean_absolute_difference_as_percent_of_the_mean_size": 3.1, "mean_absolute_difference_in_changes_between_members_as_percent_of_their_mean_size": 5.3}, "r2SCAN+rVV10 against r2SCAN": {"on_each_member's_sign": {"agree": 7, "disagree": 0}, "on_each_pair's_order": {"agree": 21, "disagree": 0}, "mean_difference": -0.05, "mean_absolute_difference_as_percent_of_the_mean_size": 1.4, "mean_absolute_difference_in_changes_between_members_as_percent_of_their_mean_size": 2.1}}}, {"quantity": "the change in the peak of the rigid traction, in per cent", "methods_and_checks": [{"for": ["H"], "about": "The work of separation is the energy to part the crystal at a cut, per unit area, and so is the sum of the two new faces' energies. The rigid one moves the two sides apart with no atom relaxed, and the traction is its slope with the opening. The relaxed work's change for each guest is the guest's energy on the new face less that in the crystal, which is the segregation energy in Rice and Wang's theory of embrittlement. A negative one weakens the crystal. The number of guests is fixed, as in a fast fracture, and every cell is neutral. r²SCAN relaxed a member in VASP 6.6.1 (a patched build), and any other functional is a single point on its structures, strained to its own lattice but for HSE06 and r²SCAN+rVV10. On the cases calculated so far, the main method passed its check against published measurements, most of them taken from abstracts or at second hand: against hydrogen's measured heats of adsorption on metals, less those of solution, the sign was right in 16 of 16. The size was off by 27% (0.19 eV) at the median of 16, and typically 1.3 times the measured one, and the order was right in 96% of the pairs whose measurements differ by over 30%."}, {"for": ["He", "B", "C", "N", "O", "F"], "about": "The work of separation is the energy to part the crystal at a cut, per unit area, and so is the sum of the two new faces' energies. The rigid one moves the two sides apart with no atom relaxed, and the traction is its slope with the opening. The relaxed work's change for each guest is the guest's energy on the new face less that in the crystal, which is the segregation energy in Rice and Wang's theory of embrittlement. A negative one weakens the crystal. The number of guests is fixed, as in a fast fracture, and every cell is neutral. r²SCAN relaxed a member in VASP 6.6.1 (a patched build), and any other functional is a single point on its structures, strained to its own lattice but for HSE06 and r²SCAN+rVV10. Values of this sort haven't been checked against measurements."}], "members": [{"member": "H", "r2SCAN": -14.5, "PBEsol": -13.3, "RPBE": -14.3, "r2SCAN+rVV10": -13.7}, {"member": "He", "note": "The guest has left the face and is nearly free. The forces there are under the relaxation's tolerance, so its height means little.", "r2SCAN": -47.6, "PBEsol": -43.4, "RPBE": -50.5, "r2SCAN+rVV10": -45.0}, {"member": "B", "r2SCAN": -15.7, "PBEsol": -14.3, "RPBE": -13.2, "r2SCAN+rVV10": -15.3}, {"member": "C", "r2SCAN": -15.6, "PBEsol": -12.0, "RPBE": -12.6, "r2SCAN+rVV10": -14.9}, {"member": "N", "r2SCAN": -12.0, "PBEsol": -10.9, "RPBE": -13.2, "r2SCAN+rVV10": -11.2}, {"member": "O", "r2SCAN": -29.8, "PBEsol": -29.1, "RPBE": -34.0, "r2SCAN+rVV10": -27.8}, {"member": "F", "note": "From either of two starts, a single point for PBEsol's value kept under half the moments of the state that it repeats, so it may be another magnetic state's. From either of two starts, a single point for RPBE's value kept under half the moments of the state that it repeats, so it may be another magnetic state's. r²SCAN gave the host's atoms at the faces moments of up to 0.63 μB, though the crystal isn't a magnet. It tends to overstate metals' magnetism.", "r2SCAN": -63.7, "PBEsol": -60.5, "RPBE": -69.7, "r2SCAN+rVV10": -60.0}], "agreement": {"margin": 1.0, "all methods": {"on_each_member's_sign": {"agree": 7, "disagree": 0}, "on_each_pair's_order": {"agree": 16, "disagree": 2, "too_close_to_tell": 3}}, "PBEsol against r2SCAN": {"on_each_member's_sign": {"agree": 7, "disagree": 0}, "on_each_pair's_order": {"agree": 18, "disagree": 1, "too_close_to_tell": 2}, "mean_difference": 2.2, "mean_absolute_difference_as_percent_of_the_mean_size": 7.7, "mean_absolute_difference_in_changes_between_members_as_percent_of_their_mean_size": 7.4}, "RPBE against r2SCAN": {"on_each_member's_sign": {"agree": 7, "disagree": 0}, "on_each_pair's_order": {"agree": 16, "disagree": 2, "too_close_to_tell": 3}, "mean_difference": -1.23, "mean_absolute_difference_as_percent_of_the_mean_size": 10.1, "mean_absolute_difference_in_changes_between_members_as_percent_of_their_mean_size": 18.5}, "r2SCAN+rVV10 against r2SCAN": {"on_each_member's_sign": {"agree": 7, "disagree": 0}, "on_each_pair's_order": {"agree": 20, "disagree": 0, "too_close_to_tell": 1}, "mean_difference": 1.57, "mean_absolute_difference_as_percent_of_the_mean_size": 5.5, "mean_absolute_difference_in_changes_between_members_as_percent_of_their_mean_size": 6.3}}}]}